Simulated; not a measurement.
{"property": "segregation of a dopant, solute or vacancy to a planar fault", "host": "ZnO", "host_structure": "wurtzite", "fault": "I2 stacking fault on (0 0 0 1)", "guest": "Na on a site of Zn, at a charge of −1", "series": ["Guests on sites of Zn at the I2 stacking fault on (0 0 0 1) in wurtzite ZnO"], "definition": "A segregation energy is that of the cell with the guest at a site, less that with it at the reference, 12.7 Å from the fault's middle. A negative one means that the fault binds the guest. The cell has a uniform background of opposite charge, and no free carriers. The record is for this charge alone, which needn't be the stable one. The fault is polar: in r²SCAN an electron's potential energy steps by −0.168 eV across it, as the height rises towards the cation face. So a negative guest lies 0.168 eV higher anywhere below the fault, until free carriers screen the step. Its energies are shifted to count from the crystal on the other side, with the repeated cell's own field taken out. Every method takes r²SCAN's step, so they agree more than they otherwise would.", "method": "r²SCAN, with plane waves and PAW, in a fixed periodic cell of 240 sites, in which the faults lie 26 Å apart and the guest 11.2 Å from its images. The learned potential PET-MAD, which knows no charge, relaxed 24 starts, with the guest or its neighbours pushed off each site. r²SCAN relaxed every atom, from each ideal site, shaken and without symmetry. The plane waves faded out smoothly about a cutoff of 540 eV, with Gaussian smearing of 0.01 eV, and energies are taken to zero width. The k-mesh was 2×2×1, shifted off Γ. The DFT code's search for lower electronic states ran on each final structure, and included magnetic ones. HSE06 and PBEsol repeated the main sites as single points on r²SCAN's structures, at 510 and 510 eV. The structures were scaled by 0.999 for PBEsol, which brings the pure host to that functional's own volume. There is no spin–orbit coupling, and no vibration or temperature. Neighbours are listed out to 2.40 Å, or to 1.22 times the nearest one's distance if that is more.", "known_errors": "No segregation energy has been checked against a measurement. Wider or longer cells moved ten guests' energies by 0.003 eV (3%) on average, and at most by 0.019. A search with about three times the starts, and harder shakes, changed one of 32 cases drawn at random by over 0.01 eV: an interstitial H, by 0.08. None of those guests had a lone pair.", "segregation_energy_on_the_site_nearest_the_fault's_middle_eV": {"r2SCAN": 0.067, "HSE06": 0.059, "PBEsol": 0.072}, "agreement": "The methods agree on the sign. They span 0.013, or 20% of their mean size.", "lowest_site_near_the_fault": {"height_ang": 2.93, "segregation_energy_eV": {"r2SCAN": 0.021, "HSE06": 0.007, "PBEsol": 0.027}}, "sites": [{"height_ang": 0.32, "segregation_energy_eV": {"r2SCAN": 0.067, "HSE06": 0.059, "PBEsol": 0.072}, "r2SCAN": {"without_the_guest": {"stacking": "cubic", "neighbours_ang": "3 O at 1.972, 1 O at 1.982", "bader_charge_e": 1.28}, "neighbours_ang": "3 O at 2.181, 1 O at 2.205", "move_off_the_site_ang": 0.04, "bader_charge_e": 0.85, "gap_on_a_mesh_that_misses_the_band_edges_eV": 1.63}}, {"height_ang": -2.3, "segregation_energy_eV": {"r2SCAN": 0.143, "HSE06": 0.149, "PBEsol": 0.142}, "r2SCAN": {"without_the_guest": {"stacking": "cubic", "neighbours_ang": "3 O at 1.972, 1 O at 1.982", "bader_charge_e": 1.29}, "neighbours_ang": "3 O at 2.180, 1 O at 2.204", "move_off_the_site_ang": 0.0, "bader_charge_e": 0.86, "gap_on_a_mesh_that_misses_the_band_edges_eV": 1.56}}, {"height_ang": 2.93, "segregation_energy_eV": {"r2SCAN": 0.021, "HSE06": 0.007, "PBEsol": 0.027}, "r2SCAN": {"without_the_guest": {"stacking": "hexagonal", "neighbours_ang": "3 O at 1.972, 1 O at 1.977", "bader_charge_e": 1.28}, "neighbours_ang": "3 O at 2.178, 1 O at 2.200", "move_off_the_site_ang": 0.03, "bader_charge_e": 0.85, "gap_on_a_mesh_that_misses_the_band_edges_eV": 1.68}}, {"height_ang": -4.91, "segregation_energy_eV": {"r2SCAN": 0.183}, "r2SCAN": {"without_the_guest": {"stacking": "hexagonal", "neighbours_ang": "3 O at 1.971, 1 O at 1.977", "bader_charge_e": 1.29}, "neighbours_ang": "3 O at 2.177, 1 O at 2.198", "move_off_the_site_ang": 0.01, "bader_charge_e": 0.86, "gap_on_a_mesh_that_misses_the_band_edges_eV": 1.53}}, {"height_ang": 10.75, "segregation_energy_eV": {"r2SCAN": 0.0}, "r2SCAN": {"without_the_guest": {"stacking": "hexagonal", "neighbours_ang": "3 O at 1.971, 1 O at 1.977", "bader_charge_e": 1.29}, "neighbours_ang": "3 O at 2.178, 1 O at 2.205", "move_off_the_site_ang": 0.02, "bader_charge_e": 0.86, "gap_on_a_mesh_that_misses_the_band_edges_eV": 1.6}}, {"height_ang": -12.73, "role": "the reference", "stands_at_eV": 0.168, "r2SCAN": {"without_the_guest": {"stacking": "hexagonal", "neighbours_ang": "3 O at 1.971, 1 O at 1.977", "bader_charge_e": 1.29}, "neighbours_ang": "3 O at 2.178, 1 O at 2.205", "move_off_the_site_ang": 0.01, "bader_charge_e": 0.86, "gap_on_a_mesh_that_misses_the_band_edges_eV": 1.56}}], "clean_fault_r2SCAN": {"energy_mJ_per_m2": 68.4, "expansion_along_the_normal_ang": 0.025, "volume_for_each_site_ang3": 11.82}, "perfect_crystal_r2SCAN": {"space_group": "P6_3mc (186)", "unstrained_cell_to_which_the_indices_refer": {"a_ang": 3.236, "b_ang": 3.236, "c_ang": 5.212, "alpha": 90.0, "beta": 90.0, "gamma": 120.0}, "bulk_modulus_at_fixed_shape_and_sites_GPa": 150, "unstrained_gap_eV": 1.26}, "structures_r2SCAN": {"about": "The atoms are those nearest the guest, in Å from it, with z along the fault's normal.", "cell_ang": [[9.707, -5.604, 0.0], [0.0, 11.208, 0.0], [-1.618, -0.934, 26.083]], "at_a_height_of_0.32_ang": ["Na 0.000 0.000 0.000", "O 1.780 -1.028 -0.726", "O -1.781 -1.028 -0.727", "O 0.000 2.056 -0.726", "O 0.000 0.000 2.205", "Zn 1.625 0.938 2.602", "Zn 0.000 -1.876 2.602", "Zn -1.625 0.938 2.602", "Zn 1.633 -0.943 -2.640", "Zn -1.634 -0.943 -2.640", "Zn 0.000 1.887 -2.640", "Zn 1.616 2.816 -0.037", "Zn 3.247 -0.008 -0.037", "Zn -1.631 -2.808 -0.037", "Zn 1.630 -2.808 -0.037", "Zn -1.617 2.816 -0.037", "Zn -3.247 -0.008 -0.037"], "at_the_reference": ["Na 0.000 0.000 0.000", "O -1.786 -1.031 -0.700", "O 1.786 -1.031 -0.700", "O 0.000 2.063 -0.700", "O 0.000 0.000 2.205", "Zn -1.623 -0.937 2.611", "Zn 1.623 -0.937 2.611", "Zn 0.000 1.874 2.611", "Zn 1.629 -0.941 -2.608", "Zn -1.629 -0.941 -2.608", "Zn 0.000 1.881 -2.608", "O 0.000 0.000 -3.245", "Zn -3.248 -0.010 -0.009", "Zn 1.616 2.818 -0.009", "Zn 3.249 -0.010 -0.009", "Zn -1.633 -2.808 -0.009", "Zn 1.633 -2.808 -0.009", "Zn -1.615 2.818 -0.009"]}, "run_times": ["r²SCAN relaxation of the perfect crystal, in the DFT code (4 atoms): 13 s on 8 vCPUs (AMD EPYC).", "r²SCAN relaxation of a fault, with single points of it and of the perfect crystal, in the DFT code, 2 runs (20 to 36 atoms): 61 to 100 s each on 16 vCPUs (AMD EPYC).", "a search of a guest's sites and forms on the learned potential PET-MAD (240 atoms): 99 s on 16 vCPUs (Intel Xeon).", "r²SCAN runs of the wide cell without a guest, in the DFT code, 2 runs (240 atoms): 40 to 207 s each on 16 vCPUs (AMD EPYC, Intel Xeon).", "r²SCAN relaxation and single point of a guest at one site, in the DFT code, 6 runs (240 atoms): 511 to 1,828 s each on 16 vCPUs (Intel Xeon).", "HSE06 single points on r²SCAN's structures, in the DFT code (240 atoms): 151 s on one H100.", "PBEsol search for the perfect crystal's volume, in the DFT code (4 atoms): 4 s on 8 vCPUs (AMD EPYC).", "PBEsol single points on r²SCAN's structures, in the DFT code, 4 runs (240 atoms): 190 to 395 s each on 16 vCPUs (AMD EPYC, Intel Xeon)."]}